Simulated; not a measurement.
{"formula": "BaCuF5", "space_group": "C2/m", "property": "effective masses", "method": {"name": "r²SCAN without spin–orbit coupling or phonons, as the bare bands' conductivity masses, averaged over each edge's carriers at 300 K", "program": "The DFT code and BoltzTraP2 26.3.1", "known_error": "We have no test on magnets or on bands as narrow as its holes', whose masses depend strongly on the functional, and whose real carriers often hop as small polarons."}, "notes": ["A carrier's mass is the harmonic mean over directions.", "The distance to the next band is the least at one k-point, among the states within 0.1 eV of the edge.", "The masses are averaged over magnetic domains.", "The moments are held in their order, which a real crystal may have lost at 300 K. Another order, even of nearly the same energy, can halve or double a heavy mass.", "Values are capped at 50 mₑ. A heavier mass is only rough, and the interpolation's noise can make it far too light.", "The remaining notes are on the crystal's structure and ground state.", "r²SCAN can choose the wrong magnetic order, or give one to a crystal that really has none."], "caution": "Some of these results are doubtful; see the notes after them.", "structure": {"cell": {"a": 8.918, "b": 3.942, "c": 5.884, "beta": 113.29}, "sites": [["Ba", "2a", 0, 0, 0], ["Cu", "2d", 0, 0.5, 0.5], ["F", "2c", 0, 0, 0.5], ["F", "4i", 0.3372, 0, 0.1781], ["F", "4i", 0.3609, 0, 0.6664]], "relaxed_in": "r²SCAN", "starting_structure": "a guess, made by putting other elements into another crystal's structure, and relaxing or resizing it with learned potentials"}, "values": {"electron_mass_mₑ": 2.9, "electron_masses_by_direction_mₑ": {"along b": 1.0, "at 23° from the normal to the ab plane": 14, "at 2° from [10−1]": "over 50"}, "electron_density_of_states_mass_mₑ": 8.8, "effective_density_of_conduction_states_at_300_K_per_cm3": 6.5e+20, "distance_to_the_next_conduction_band_of_its_spin_eV": 0.91, "hole_mass_mₑ": 14, "hole_masses_by_direction_mₑ": {"at 18° from [101]": 6.0, "at 7° from [10−1]": 41, "along b": "over 50"}, "hole_density_of_states_mass_mₑ": 17, "effective_density_of_valence_states_at_300_K_per_cm3": 1.7e+21, "distance_to_the_next_valence_band_of_its_spin_eV": 0.41}, "ground_state": {"method": "r²SCAN", "program": "dft", "energy_above_hull_meV_per_atom": 25, "magnetic_order": "antiferromagnetic"}, "notes_on_the_results": {"notes": ["Electrons: 1.03 mₑ along b, 14.5 at 23° from the normal to the ab plane and 210 at 2° from [10−1], with a harmonic mean of 2.86. Their density-of-states mass, with all bands and valleys, is 8.79 mₑ. At the edge's own wavevector, the next band of its spin lies 1.02 eV higher. Among the states within 0.1 eV of the edge, that vertical distance falls to about 0.91 eV.", "Holes: 5.97 mₑ at 18° from [101], 41.1 at 7° from [10−1] and 64 along b, with a harmonic mean of 14.5. Their density-of-states mass, with all bands and valleys, is 16.8 mₑ. At the edge's own wavevector, the next band of its spin lies 0.54 eV lower. Among the states within 0.1 eV of the edge, that vertical distance falls to about 0.41 eV.", "The gap of these bands, 1.08 eV, is well under HSE06's, 3.26, but HSE06 can overstate the gaps of such compounds, so either may be the nearer.", "The magnetic cell is twice as large as the crystal's primitive cell. That folds the bands, so the next band can be the same one, brought from another wavevector.", "The remaining notes are on the crystal's structure and ground state.", "The crystal's relaxation began in space group C2/c with 14 atoms in the primitive cell, and ended within 0.03 Å of the higher symmetry of space group C2/m.", "Without a U, the gap in r²SCAN of a compound with moments on an open d shell can be several times too narrow."]}, "run_times": {"this_property": ["r²SCAN single point with band energies, 6 runs (14 atoms, 240 k-points, spin-polarised): from 18 s (bands at 1 k-point) to 48 s (bands at 320 k-points) on 16 vCPUs, summing to 3.2 min.", "BoltzTraP2, band interpolation and Boltzmann transport (14 atoms, 6 bands, 680 irreducible k-points): 21 s on 4 vCPUs (AMD EPYC).", "Together these used 53 vCPU-minutes."]}}